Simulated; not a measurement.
{"material": "Fd-3m MgCu₂(111) on Fm-3m BaF₂(111)", "family": "metals on semiconductors and insulators", "design": {"substrate": "BaF2", "film": "MgCu2", "fit": 1}, "method": "One abrupt interface between two stoichiometric slabs in vacuum, at 0 K, with the film strained to the substrate. Indices are on the axes of each space group's standard setting. Each crystal was relaxed beforehand in r²SCAN+rVV10 in VASP. The learned potential PET-MAD ranked its faces and endings, and with D3 chose the arrangement, and but for magnetic metals and some other magnets set the film's thinning and inner displacements and each slab's far face, which DFT holds as they are. r²SCAN+rVV10 in our DFT code (PAW, 480 eV, dipole correction) relaxed up to 6 Å on each side of the interface, and the same atoms of each slab alone, for up to three pairs of endings. The values are those of the pair with the highest work of separation less the cost of its two cuts, which is the potential's less what the bare slabs gain in DFT. Band edges are those of the unstrained bulk crystals in HSE06, plus any spin–orbit shift from r²SCAN in VASP, lined up by the atoms' potentials in each slab's middle, and followed to the interface along any field there.", "check_against_measurements": {"summary": "The barriers were compared with published measurements on 249 pairs, whatever face was measured and with a pair's two barriers related by its measured gap, and were 0.45 eV off for electrons and 0.53 for holes (root mean square), with the largest misses on wide gaps. Their differences between two substrates under one metal beat predicting none, though for electrons only narrowly without the gaps of over 5 eV, but those between two metals on one substrate didn't: they were 0.44 eV off against 0.38, though 70% of those measured at 0.2 eV or more had the right sign. The works were compared with those of 62 pairs, mostly from liquid drops on ceramics or glass and then raised by 28% (the median by which the solid metals' calculated surface energies exceed their liquids' measured surface tensions), and were 0.76 J/m² too high on average, most of all on nitrides, SiC and diamond, and their differences were worse than predicting none (1.04 against 0.54 J/m²). The dipole is unchecked. Where two metals' barriers were calculated to differ by 0.65 eV or more, the measured difference was typically a third of that, so a ranking of metals is the calculation's, and may not hold in real contacts. The 25 electron barriers that were calculated at 0.6 eV or less, with 1.5 eV or more for holes, were 0.5 eV too low on average. About a fifth of the library was added after this comparison: most of its magnets, ordered alloys and semimetals, every crystal of over 24 atoms, and those with Pr, Nd or a noble gas. Eleven electron barriers with those metals, seven of them Cr's, were then 0.77 eV off, or 0.43 without Cr on BN, which was 2.2 eV too low. Three more were stopped unfinished.", "properties": {"electron barrier": {"bar": "missed, with an error in a change of substrate of 0.63 eV, against a bar of 0.40 and 1.31 for predicting no change", "least_change_taken_as_resolved": "0.65 eV"}, "hole barrier": {"bar": "missed, with an error in a change of substrate of 0.80 eV, against a bar of 0.40 and 1.71 for predicting no change", "least_change_taken_as_resolved": "0.8 eV"}}, "failed": {"a barrier's change between two metals on one substrate": "an error of 0.44 eV, against a bar of 0.40 and 0.38 for predicting no change", "work of separation": "an error in a change of 1.04 J/m², against a bar of 0.45 and 0.54 for predicting no change"}}, "known_limit": "Against measurements of liquid metals on crystals with a gap, this method's works of separation did worse than predicting no change. They are those of ideal, clean faces, and can be many times the measured ones, above all on diamond, SiC and nitrides. Our DFT code often warns that a k-mesh, which is shifted off Γ, lacks the crystal's symmetry. For 107 bulk crystals with that warning, the HSE06 gaps were within 0.1 eV of VASP's. Its effect on the slabs is untested.", "warnings": ["Nothing tests how far the two crystals would react in time, or whether this interface could be grown. Other faces, endings or oxygen contents can give very different values."], "substrate": {"formula": "BaF2", "space_group": "Fm-3m", "lattice_lengths_A": [6.155, 6.155, 6.155], "face": "(111)", "cells_in_the_ending": 1, "outer_planes_before_relaxing": "F, Ba at 0.9 Å, F at 1.8 Å", "on_the_relaxed_bare_face": "each element's outermost atom lies at a depth of 0.0 Å for F and 0.8 Å for Ba", "hse06_gap_eV": 8.84, "r2scan_rvv10_gap_without_spin_orbit_coupling_eV": 7.31, "spin_orbit_coupling_included": true, "bare_ionisation_energy_eV": 8.91, "bare_electron_affinity_eV": 0.08}, "film": {"formula": "MgCu2", "space_group": "Fd-3m", "lattice_lengths_A": [6.94, 6.94, 6.94], "face": "(111)", "cells_in_the_ending": 1, "outer_planes_before_relaxing": "Mg, Cu at 0.5 Å, Mg at 1.0 Å, Cu₃ at 2.5 Å", "on_the_relaxed_bare_face": "each element's outermost atom lies at a depth of 0.0 Å for Mg and 0.4 Å for Cu", "note": "The lattice lengths are the unstrained crystal's, and the bare levels the strained film's.", "bare_work_function_eV": 3.96}, "fit": "3 cells of MgCu₂(111) on 4 of BaF₂(111), with [11-2] along [10-1], in 65.6 Å² and 126 atoms; the film is strained by +2.4% and +2.4% in the plane and −1.5% along its normal", "values": {"electron_barrier_eV": 2.22, "hole_barrier_eV": 6.62, "work_of_separation_J_per_m2": 0.54, "shortest_distance_across_A": 2.0, "interface_dipole_eV": 1.66}, "standard_errors": {"work_of_separation_J_per_m2": 0.05, "electron_barrier_eV": 0.46, "hole_barrier_eV": 0.46, "interface_dipole_eV": 0.19, "shortest_distance_across_A": 0.06}, "definitions": {"electron_barrier_eV": "The substrate's conduction edge less the Fermi level.", "hole_barrier_eV": "The Fermi level less the substrate's valence edge.", "work_of_separation_J_per_m2": "The energy to part the interface into two relaxed slabs, with the film still strained.", "shortest_distance_across_A": "The shortest distance between an atom of the substrate and one of the film.", "interface_dipole_eV": "How far joining raises the film's levels against the substrate's, from where a common vacuum level puts them.", "standard_errors": "Rough allowances for tied endings, a field in a slab, charge in r²SCAN's bands or a semimetal's gap on the k-mesh. They aren't statistical, and leave out the method's own error."}, "search": ["the learned potential PET-MAD, with D3's dispersion, relaxed 30 placings of 3 pairs of endings, and has a work of separation of 0.80 J/m² for this one", "BaF₂ ends, before relaxing and in one cell of its face, in F, Ba at 0.9 Å, F at 1.8 Å", "MgCu₂ ends, before relaxing and in one cell of its face, in Mg, Cu at 0.5 Å, Mg at 1.0 Å, Cu₃ at 2.5 Å"], "other_endings": ["in the same DFT with MgCu₂ ending in Cu₃, Mg at 1.5 Å, Cu at 2.0 Å, Mg at 2.5 Å, which ranks 0.01 J/m² behind: electron barrier 3.14 eV, hole barrier 5.70 eV, dipole +1.28 eV and work of separation 0.54 J/m², with a bare work function of 4.50 eV for MgCu₂ and Cu–F nearest across (its joined cell's furthest atom, of F, moved 0.37 Å)", "in the same DFT with MgCu₂ ending in Mg, Cu₃ at 1.5 Å, which ranks 0.02 J/m² behind: electron barrier 1.94 eV, hole barrier 6.90 eV, dipole +1.39 eV and work of separation 0.64 J/m², with a bare work function of 3.41 eV for MgCu₂ and Mg–F nearest across (its joined cell's furthest atom, of F, moved 0.77 Å)", "another pair of endings ties with the first, in this ranking or in the potential's alone, so its values could have come first"], "bonding": "shortest distance across 2.00 Å (Mg–F, the film's atom first); contacts within 1.17 times their covalent radii and 0.7 Å of both atoms' shortest: Mg–F 4.6 per nm² at 2.00–2.01 Å, Cu–Ba 4.6 per nm² at 3.66–3.72 Å, Mg–Ba 1.5 per nm² at 4.02 Å", "structure": {"cell_A": [[8.705, 0.0, 0.0], [-4.352, 7.539, 0.0], [0.0, 0.0, 44.8]], "symbols": "F Ba F F Ba F F Ba F F Ba F F Ba F F Ba F F Ba F F Ba F F Ba F F Ba F F Ba F F Ba F F Ba F F Ba F F Ba F F Ba F F Ba F F Ba F F Ba F F Ba F F Ba F F Ba F F Ba F F Ba F Cu Cu Cu Mg Cu Mg Cu Cu Cu Mg Cu Mg Cu Cu Cu Mg Cu Mg Cu Cu Cu Mg Cu Mg Cu Cu Cu Mg Cu Mg Cu Cu Cu Mg Cu Mg Cu Cu Cu Mg Cu Mg Cu Cu Cu Mg Cu Mg Cu Cu Cu Mg Cu Mg", "substrate_atoms": 72, "positions_from_the_learned_potential_A": [[4.35, 7.54, 6.54], [2.17, 1.25, 7.36], [-0.0, 2.51, 8.27], [2.18, 1.26, 10.01], [-0.0, 2.51, 10.92], [0.0, 0.0, 11.82], [0.0, 2.51, 13.6], [0.0, 0.0, 14.48], [2.18, 1.26, 15.37], [0.0, 0.0, 17.15], [2.18, 1.26, 18.04], [0.0, 2.51, 18.93], [2.18, 1.26, 20.7], [-0.0, 2.51, 21.54], [8.67, 0.0, 22.52], [-0.01, 2.51, 24.35], [4.2, 7.49, 25.09], [1.95, 0.85, 26.37], [6.53, 3.77, 6.54], [-0.0, 5.02, 7.36], [-2.18, 6.28, 8.27], [0.0, 5.03, 10.01], [-2.18, 6.28, 10.92], [-2.18, 3.77, 11.82], [-2.18, 6.28, 13.6], [-2.18, 3.77, 14.48], [0.0, 5.03, 15.37], [-2.18, 3.77, 17.15], [0.0, 5.03, 18.04], [-2.18, 6.28, 18.93], [0.0, 5.03, 20.7], [-2.18, 6.3, 21.54], [-2.16, 3.8, 22.51], [-2.14, 6.41, 24.28], [-2.12, 3.94, 25.08], [0.51, 5.11, 26.38], [0.0, 7.54, 6.54], [6.53, 1.25, 7.36], [4.35, 2.51, 8.27], [6.53, 1.26, 10.01], [4.35, 2.51, 10.92], [4.35, -0.0, 11.82], [4.35, 2.51, 13.6], [4.35, -0.0, 14.48], [6.53, 1.26, 15.37], [4.35, -0.0, 17.15], [6.53, 1.26, 18.04], [4.35, 2.51, 18.93], [6.53, 1.26, 20.7], [4.37, 2.5, 21.54], [4.35, 0.0, 22.56], [4.43, 2.44, 24.27], [4.35, 0.02, 25.22], [6.14, 1.76, 26.44], [2.18, 3.77, 6.54], [4.35, 5.02, 7.36], [2.18, 6.28, 8.27], [4.35, 5.03, 10.01], [2.17, 6.28, 10.92], [2.18, 3.77, 11.82], [2.18, 6.28, 13.6], [2.18, 3.77, 14.48], [4.35, 5.03, 15.37], [2.18, 3.77, 17.15], [4.35, 5.03, 18.04], [2.18, 6.28, 18.93], [4.35, 5.03, 20.7], [2.15, 6.27, 21.54], [2.18, 3.74, 22.53], [2.06, 6.28, 24.29], [2.28, 3.64, 25.11], [4.35, 5.02, 25.62], [3.58, 1.4, 38.26], [5.8, 0.11, 38.26], [3.57, 3.86, 38.26], [5.77, 2.63, 37.01], [4.32, 0.12, 36.39], [2.87, 2.63, 35.91], [0.69, 6.39, 34.46], [2.86, 0.12, 34.46], [5.05, 1.38, 34.46], [2.87, 2.64, 32.96], [5.78, 2.62, 32.49], [4.32, 0.12, 32.12], [2.12, 3.9, 30.52], [4.33, 2.61, 30.54], [2.15, 1.39, 30.52], [4.33, 0.09, 29.27], [2.91, 2.75, 28.58], [5.76, 2.48, 28.19], [-0.78, 3.91, 38.26], [1.44, 2.62, 38.26], [-0.78, 6.37, 38.26], [1.41, 5.14, 37.01], [-0.04, 2.63, 36.39], [-1.48, 5.14, 35.91], [0.69, 1.37, 34.46], [-1.49, 2.63, 34.46], [0.69, 3.89, 34.46], [-1.5, 5.13, 32.95], [1.4, 5.14, 32.49], [-0.03, 2.62, 32.08], [-2.21, 6.4, 30.53], [-0.05, 5.13, 30.51], [-2.21, 3.86, 30.51], [-0.04, 2.62, 29.16], [-1.61, 5.13, 28.57], [1.3, 5.19, 28.16], [3.58, 6.42, 38.26], [-2.91, 5.14, 38.26], [7.93, 1.34, 38.26], [1.41, 0.11, 37.01], [4.32, 5.14, 36.39], [7.22, 0.11, 35.91], [5.05, 3.88, 34.46], [2.86, 5.14, 34.46], [-3.66, 6.4, 34.46], [7.24, 0.1, 32.95], [1.42, 0.12, 32.49], [4.32, 5.13, 31.98], [6.51, 1.35, 30.51], [-0.01, 0.13, 30.51], [2.14, 6.39, 30.53], [4.33, 5.15, 28.93], [2.95, 7.53, 28.56], [1.55, 0.21, 28.17]], "relaxed_positions_A": [[4.35, 7.54, 6.54], [2.17, 1.25, 7.36], [-0.0, 2.51, 8.27], [2.18, 1.26, 10.01], [-0.0, 2.51, 10.92], [0.0, 0.0, 11.82], [0.0, 2.51, 13.6], [0.0, 0.0, 14.48], [2.18, 1.26, 15.37], [0.0, 0.0, 17.15], [2.18, 1.26, 18.04], [0.0, 2.51, 18.93], [2.18, 1.26, 20.7], [-0.0, 2.51, 21.58], [8.67, 0.02, 22.5], [-0.01, 2.52, 24.28], [4.15, 7.52, 25.11], [1.94, 0.88, 26.28], [6.53, 3.77, 6.54], [-0.0, 5.02, 7.36], [-2.18, 6.28, 8.27], [0.0, 5.03, 10.01], [-2.18, 6.28, 10.92], [-2.18, 3.77, 11.82], [-2.18, 6.28, 13.6], [-2.18, 3.77, 14.48], [0.0, 5.03, 15.37], [-2.18, 3.77, 17.15], [0.0, 5.03, 18.04], [-2.18, 6.28, 18.93], [0.0, 5.03, 20.7], [-2.18, 6.31, 21.6], [-2.14, 3.8, 22.5], [-2.09, 6.44, 24.25], [-2.08, 3.98, 25.12], [0.48, 5.06, 26.31], [0.0, 7.54, 6.54], [6.53, 1.25, 7.36], [4.35, 2.51, 8.27], [6.53, 1.26, 10.01], [4.35, 2.51, 10.92], [4.35, 0.0, 11.82], [4.35, 2.51, 13.6], [4.35, 0.0, 14.48], [6.53, 1.26, 15.37], [4.35, 0.0, 17.15], [6.53, 1.26, 18.04], [4.35, 2.51, 18.93], [6.53, 1.26, 20.7], [4.37, 2.51, 21.6], [4.35, 0.0, 22.5], [4.42, 2.37, 24.24], [4.35, 0.02, 25.28], [6.22, 1.72, 26.34], [2.18, 3.77, 6.54], [4.35, 5.02, 7.36], [2.18, 6.28, 8.27], [4.35, 5.03, 10.01], [2.17, 6.28, 10.92], [2.18, 3.77, 11.82], [2.18, 6.28, 13.6], [2.18, 3.77, 14.48], [4.35, 5.03, 15.37], [2.18, 3.77, 17.15], [4.35, 5.03, 18.04], [2.18, 6.28, 18.93], [4.35, 5.03, 20.7], [2.15, 6.27, 21.6], [2.18, 3.73, 22.5], [2.0, 6.31, 24.25], [2.29, 3.6, 25.13], [4.35, 5.03, 25.11], [3.6, 1.4, 38.33], [5.82, 0.11, 38.33], [3.6, 3.86, 38.33], [5.79, 2.63, 37.08], [4.34, 0.12, 36.46], [2.89, 2.63, 35.98], [0.72, 6.4, 34.53], [2.89, 0.12, 34.52], [5.07, 1.38, 34.53], [2.88, 2.63, 33.01], [5.8, 2.61, 32.55], [4.33, 0.1, 32.15], [2.13, 3.87, 30.58], [4.34, 2.59, 30.6], [2.16, 1.36, 30.56], [4.33, 0.06, 29.3], [2.93, 2.71, 28.62], [5.78, 2.41, 28.17], [-0.75, 3.91, 38.33], [1.47, 2.63, 38.33], [-0.75, 6.37, 38.33], [1.44, 5.14, 37.08], [-0.01, 2.63, 36.46], [-1.46, 5.14, 35.98], [0.72, 1.37, 34.53], [-1.46, 2.63, 34.52], [0.72, 3.89, 34.53], [-1.48, 5.12, 33.01], [1.42, 5.14, 32.55], [-0.02, 2.61, 32.11], [-2.21, 6.38, 30.6], [-0.05, 5.1, 30.58], [-2.2, 3.82, 30.55], [-0.03, 2.59, 29.2], [-1.6, 5.12, 28.62], [1.27, 5.16, 28.15], [3.6, 6.42, 38.33], [-2.88, 5.14, 38.33], [7.95, 1.35, 38.33], [1.44, 0.12, 37.08], [4.34, 5.14, 36.46], [7.24, 0.12, 35.98], [5.07, 3.88, 34.53], [2.89, 5.14, 34.52], [-3.63, 6.41, 34.53], [7.24, 0.09, 33.01], [1.44, 0.12, 32.55], [4.33, 5.12, 32.01], [6.51, 1.32, 30.57], [0.0, 0.1, 30.57], [2.14, 6.36, 30.57], [4.33, 5.12, 28.95], [2.95, 7.51, 28.62], [1.58, 0.2, 28.15]], "largest_force_eV_per_A": 0.027}, "run_times": ["structure search with the learned potential PET-MAD and D3 (126 atoms): 158 s on 16 vCPUs (AMD EPYC).", "r²SCAN+rVV10 potentials and edges of a bulk crystal in our DFT code (3 atoms): 10 s on 16 vCPUs (AMD EPYC).", "HSE06 band edges of a bulk crystal in our DFT code (3 atoms): 6 s on 16 vCPUs (AMD EPYC).", "r²SCAN+rVV10 relaxation of a slab in our DFT code, 7 runs (54 to 126 atoms): 19 to 786 s each on 16 vCPUs (AMD EPYC, Intel Xeon).", "r²SCAN+rVV10 single point of a slab in our DFT code, 7 runs (54 to 126 atoms): 39 to 683 s each on 16 vCPUs (Intel Xeon)."]}